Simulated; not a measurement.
{"formula": "Ag3CuF8", "space_group": "R-3m", "property": "magnetic ground state among collinear orders", "method": {"name": "r²SCAN", "program": "dft", "known_error": "On oxides and halides that come out as metals without a U in our tests, it told rightly whether a magnet has a net moment or is an antiferromagnet in 25 of 44, and gave moments to 32 of 38 that have no magnetic order. Its competing phases and elements may have used one too. Put on one zero, their energies agreed within 0.13 meV per atom in nine of ten, but about one magnetic run in fifty ended in another state."}, "notes": ["The moments are spins alone, and a site's is that within a sphere whose radius is about 0.4 of its atom's shortest bond.", "A label such as F1 counts that element's sites, in the structure's order.", "Without a U, r²SCAN can turn an insulating oxide or halide with moments into a metal.", "r²SCAN can give a metal moments that are too large, or that the real one lacks, and can choose the wrong order."], "caution": "Some of these results are doubtful; see the notes after them.", "values": {"magnetic_order": "antiferromagnetic", "kind_of_order_is_decided_in_this_method": true, "net_moment_μB_per_formula_unit": 0.0, "site_moments_μB": {"Ag": [0.35, -0.35], "Cu": [1.08, -1.08], "F1": [0.18, -0.18], "F2": [0.06, -0.06]}, "list_of_orders": [{"order": "the ground state's order (spins opposed in all of the Cu–Cu pairs at 5.34 Å)", "energy_meV_per_magnetic_atom": -5.8}, {"order": "parallel spins on Cu with Ag opposed", "energy_meV_per_magnetic_atom": 0}, {"order": "no moments", "energy_meV_per_magnetic_atom": 563}]}, "structure": {"cell": {"a": 7.429, "c": 9.521}, "sites": [["Ag", "9d", 0.5, 0, 0.5], ["Cu", "3b", 0, 0, 0.5], ["F", "6c", 0, 0, 0.1414], ["F", "18h", 0.123, 0.877, 0.6117]], "relaxed_in": "r²SCAN", "starting_structure": "a guess, made by putting other elements into another crystal's structure, and relaxing or resizing it with learned potentials"}, "ground_state": {"method": "r²SCAN", "program": "dft", "energy_above_hull_meV_per_atom": 0}, "notes_on_the_results": {"notes": ["By their coarse meshes of k-points, the list's energies can be several meV off.", "Spins are opposed in all of the Cu–Cu pairs at 5.34 Å and in none at 7.43 Å. The spins form alternating (001) layers, 3.2 Å apart.", "This is the lowest state found from nine collinear starts. The list's distances and energies, per Cu, are from rougher runs with fewer k-points, on the structure relaxed from parallel spins. With the full k-points, and relaxed only where that promised a gain, this state lies 5.3 meV per Cu below the state whose large Cu spins are parallel. Relaxing this order promised next to no gain, so its structure is the one to which the parallel start relaxed."]}}